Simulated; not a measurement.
{"reaction": "Ru(cymene)(chd) + OH → Ru(cyclo[CH2CHCHCHCHCH])(cymene) + H2O", "what": "Abstraction in the gas: OH takes H from C.", "abbreviations": {"cymene": "p-cymene, C10H14", "chd": "1,3-cyclohexadiene, C6H8"}, "about": "One reaction of two uncharged molecules in the gas. The first is a precursor for atomic layer or chemical vapour deposition, a fragment of one or the product of its earlier exchanges, and the other a co-reactant, etchant, by-product or radical that it may meet. Such reactions run where doses overlap, and are only analogues of those on a surface. The reaction was listed by rule, so the same pair may react faster in another way, and its molecules may never have been made. Each is taken as a monomer, though some, such as BH3 and many of Al's, dimerise. Formulas show which atoms are joined, and no multiple bonds.", "method": {"program": "PySCF 2.15.1, in Gaussian basis sets with density fitting. Elements beyond Kr have scalar-relativistic core potentials, and lighter ones no relativity.", "search": "The learned potential OrbMol-v2 searched each molecule's shapes, conformers and spins. It sought the path from random guesses with the bonds half made, and by drawing the free molecules together, and followed each saddle down on both sides. Isomers of one complex are taken to interconvert freely.", "structures": "The lowest few forms of each molecule and the lowest path's saddles were relaxed in ωB97X-D3(BJ), in def2-TZVP with def2-SVP on C and H. So were that path's intermediates, and the reactants' complex and the deepest one where the potential binds them by over 34 kJ/mol, in one whole spin. That functional also gave the harmonic vibrations (by finite differences), the dipoles, the Mayer bond orders and the Hirshfeld charges, whose free atoms are spherical, spin-restricted Hartree–Fock ones.", "energies": "Single points on those structures in def2-TZVPD, with no counterpoise correction. ωB97M-V is the main method, and each molecule has the spin that is lowest in it. Open shells are unrestricted, and so is a singlet saddle, pair's complex or molecule with a partly filled d shell, where ωB97X-D3(BJ) finds that lower. Those states were tested for stability only in that functional, from which the others start. The d⁰ molecules of Cr, Ru and Os were tested too, unless a doubt says otherwise, but are taken as open shells only where all four functionals prefer that by 8 kJ/mol or more, since exact exchange favours it. Other singlet molecules are restricted and untested. r²SCAN has no exact exchange, and usually puts barriers too low. Spin–orbit coupling is left out, but for the levels of free O, OH and halogen atoms, which are from separate first-order PBE0 runs in our DFT code.", "thermal_terms": "Ideal gases at 1 bar, of rigid rotors with unscaled harmonic vibrations, each in one conformer. The entropy of modes under about 100 cm⁻¹ is damped by Grimme's formula. All the methods share these terms.", "rates": "Transition-state theory from the free reactants over each saddle, with Eckart's tunnelling. That is in series with their meeting, as hard spheres 5 Å across, and with the products' parting, by detailed balance with such a meeting (or for a single product, with its falling apart at kT/h). They're forward rates, in the limit of high pressure, with any complex in a steady state. An error of 10 kJ/mol changes one eightfold at 300 °C. The shared entropies' error can be tenfold too, and isn't in the spread."}, "known_errors": ["Against measurements on small molecules, ωB97M-V missed three of our five marks. Its reaction enthalpies are off by 7 kJ/mol on average (8%) in 27 cases with no transition metal, which passed, and by 20 (24%) in 14 with one, which missed. Its 16 rates of abstraction are off threefold on average, which passed. Its 12 other rates are off twentyfold, and their changes between like cases by 106%, which missed. The worst are its only two of transition metals: Ti(NMe2)4 with NH3 is ten million times too slow, for no known reason, and Fe(CO)4 with H2, which changes spin, 20,000 times too fast. Its 20 activation energies are off by 7 kJ/mol (42%), which missed. In that order CCSD(T), which lacks that Ti case, is off by 6%, 16%, elevenfold, eightfold and 21%. Four more cases have no calculated rate. Nearly all the rates are of silanes and germanes, and none is of Mo, W, Ru, Rh or Ir, nor of an exchange between centres, a silylation, an addition to an oxo or a transfer of O.", "In 47 random cases with a rate, most of them small, a separate search from other random starts gave one over ten times higher in 1 (2%), by 300,000 times, and over ten times lower in 2.", "DFT refines only the potential's lowest saddle for a stage, unless that fails. "], "molecules": {"Ru(cymene)(chd)": {"spin": "singlet", "reacting_bonds": ["C–H 1.11 Å, order 0.93"], "charges_e": ["Ru +0.32", "C -0.08"], "dipole_D": 2.34, "symmetry_number": 1}, "OH": {"spin": "doublet", "dipole_D": 1.75, "symmetry_number": 1}, "Ru(cyclo[CH2CHCHCHCHCH])(cymene)": {"spin": "doublet", "charges_e": ["Ru +0.29"], "dipole_D": 1.97, "symmetry_number": 1}, "H2O": {"spin": "singlet", "reacting_bonds": ["O–H 0.96 Å, order 1.00"], "dipole_D": 2.05, "symmetry_number": 2}}, "reaction_enthalpy_at_298_K_kJ_mol": {"ωB97M-V": -134.5, "PW6B95-D3(BJ)": -138.2, "PBE0-D3(BJ)": -129.8, "r²SCAN-D4": -134.5, "range": "8.4 kJ/mol, 6% of their mean size", "signs": "agree"}, "of_which_zero_point_kJ_mol": -3.0, "reaction_entropy_at_298_K_J_mol_K": 21.2, "ωB97M-V_reaction_free_energy_at_1_bar_kJ_mol": {"100 °C": -142.3, "200 °C": -144.2, "300 °C": -146.2, "400 °C": -148.2}, "paths": [{"whole_spin": "doublet", "tries": 224, "path": "The lowest that one search found. A lower one may exist.", "another_search": "Those tries were in two searches, and the other's path is 3.1 powers of ten slower at 300 °C in ωB97M-V.", "stages": [{"saddle_between": "the reactants' complex and the products' complex, by descents on the potential, whose saddle is like this one", "imaginary_mode_cm-1": "1636i", "enthalpy_over_the_free_reactants_at_298_K_kJ_mol": {"ωB97M-V": -61.6, "PW6B95-D3(BJ)": -66.8, "PBE0-D3(BJ)": -72.0, "r²SCAN-D4": -96.9, "range": "35.3 kJ/mol, 47% of their mean size", "signs": "agree"}, "of_which_zero_point_kJ_mol": -3.3, "entropy_at_298_K_J_mol_K": -148.3, "parting": ["C–H 1.40 Å, order 0.49"], "forming": ["O–H 1.20 Å, order 0.48"], "other_bonds_between_the_two": ["Ru–O 2.13 Å, order 0.47"], "charge_on_the_first_reactants_atoms_e": 0.15, "spin_on_them": 0.93, "structure_Å": "Ru 0.00 0.00 0.00; C -3.29 0.14 -0.61; H -4.04 0.82 -1.05; H -3.62 -0.10 0.41; H -3.27 -0.79 -1.19; C -1.94 0.80 -0.60; C -1.44 1.45 0.57; H -2.04 1.42 1.49; C -0.17 2.11 0.59; H 0.18 2.58 1.51; C 0.65 2.08 -0.56; C 2.05 2.66 -0.57; H 2.58 2.19 -1.41; C 2.84 2.33 0.70; H 3.88 2.69 0.61; H 2.85 1.25 0.87; H 2.41 2.82 1.59; C 1.99 4.18 -0.82; H 1.45 4.40 -1.76; H 3.00 4.60 -0.90; H 1.46 4.69 0.00; C 0.15 1.40 -1.72; H 0.81 1.30 -2.58; C -1.14 0.83 -1.78; H -1.48 0.33 -2.69; C -0.72 -2.72 0.42; H -1.55 -3.13 -0.16; C -0.93 -1.54 1.21; H -1.95 -1.24 1.44; C 0.17 -0.94 1.91; H -0.10 -0.24 2.72; C 1.41 -1.78 2.19; H 1.28 -2.27 3.17; H 2.29 -1.12 2.29; C 1.65 -2.80 1.08; H 1.94 -1.85 0.10; H 2.52 -3.47 1.21; C 0.52 -3.35 0.42; H 0.66 -4.24 -0.21; O 1.92 -0.79 -0.48; H 1.96 -1.00 -1.42"}], "lowest_complexes_found": [{"what": "the reactants' complex", "enthalpy_over_the_free_reactants_at_298_K_kJ_mol": {"ωB97M-V": -148.0, "PW6B95-D3(BJ)": -143.8, "PBE0-D3(BJ)": -140.7, "r²SCAN-D4": -160.6, "range": "19.9 kJ/mol, 13% of their mean size", "signs": "agree"}, "entropy_at_298_K_J_mol_K": -137.6, "parting": ["C–H 1.10 Å, order 0.92"], "forming": ["O–H 2.51 Å, order 0.02"], "other_bonds_between_the_two": ["Ru–O 1.95 Å, order 0.88"], "charge_on_the_first_reactants_atoms_e": 0.31, "spin_on_them": 0.85}]}], "rates": {"caution": "Some of these results are doubtful; see the notes after them.", "°C": [100, 200, 300, 400], "log10_rate_constant_cm3_per_molecule_and_s": {"ωB97M-V": [-9.3, -9.2, -9.2, -9.3], "PW6B95-D3(BJ)": [-9.3, -9.2, -9.2, -9.2], "PBE0-D3(BJ)": [-9.3, -9.2, -9.2, -9.2], "r²SCAN-D4": [-9.3, -9.2, -9.2, -9.1], "range": [0.0, 0.0, 0.0, 0.2]}, "ωB97M-V_log10_chance_per_collision": [0.0, 0.0, 0.0, -0.2], "ωB97M-V_limited_at_300_°C_by": "the reactants' meeting, so this is only a ceiling, and the need to line up can make the real rate far lower", "ωB97M-V_tunnelling_factor_at_the_highest_saddle": [1.0, 1.0, 1.0, 1.0], "notes_on_the_results": {"caution": ["The other search's path has a saddle, whose enthalpy in ωB97M-V is -11 kJ/mol over the free reactants, and gives a log10 rate constant of -12.3 at 300 °C. The path here may go through as narrow a pass, whose entropy its ceiling leaves out, so the real rate may be as low as that."]}}, "doubts": ["Some of these results are doubtful; see the notes after them."], "notes_on_the_results": {"doubts": ["Its highest saddle lies below the free reactants in electronic energy, where transition-state theory overstates the rate. No barrier was sought on the way into the complex before it.", "The other search's path has a saddle, whose enthalpy in ωB97M-V is -11 kJ/mol over the free reactants, and gives a log10 rate constant of -12.3 at 300 °C. The path here may go through as narrow a pass, whose entropy its ceiling leaves out, so the real rate may be as low as that."]}, "run_times": ["search over shapes, conformers and spins, with the learned potential OrbMol-v2, 2 runs (38 to 39 atoms): 340 to 375 s each on 16 vCPUs (AMD EPYC).", "ωB97X-D3(BJ) relaxations and vibrations, and single points in four functionals, in PySCF, 2 runs (38 to 39 atoms): 14,735 to 17,606 s each on 16 vCPUs (AMD EPYC).", "search over shapes, conformers and spins, with the learned potential OrbMol-v2, 2 runs (2 to 3 atoms): 9 to 13 s each on 4 vCPUs (Intel Xeon).", "ωB97X-D3(BJ) relaxations and vibrations, and single points in four functionals, in PySCF, 2 runs (2 to 3 atoms): 7 to 18 s each on 4 vCPUs (AMD EPYC).", "search for a reaction's path, with the learned potential OrbMol-v2, 2 runs (41 atoms): 1,355 to 3,074 s each on 16 vCPUs (Intel Xeon).", "ωB97X-D3(BJ) single points along a path, and a saddle search from its top, in PySCF (41 atoms): 54,086 s on 16 vCPUs (AMD EPYC).", "ωB97X-D3(BJ) relaxation of a complex, its vibrations, and single points in four functionals, in PySCF (41 atoms): 16,723 s on 16 vCPUs (AMD EPYC).", "ωB97X-D3(BJ) saddle search and vibrations, and single points in four functionals, in PySCF (41 atoms): 15,757 s on 16 vCPUs (Intel Xeon)."]}